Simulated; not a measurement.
{"material": "P-3m1 SnS₂(0001) on R3m MoS₂(0001)", "family": "junctions of semiconductors and insulators", "design": {"substrate": "MoS2 R3m", "film": "SnS2", "fit": 1}, "method": "One abrupt interface between two stoichiometric slabs in vacuum, at 0 K, with the film strained to the substrate. Indices are on the axes of each space group's standard setting. Each crystal was relaxed beforehand in r²SCAN+rVV10 in VASP. The learned potential PET-MAD ranked its faces and endings, and with D3 chose the arrangement, and but for magnetic metals and some other magnets set the film's thinning and inner displacements and each slab's far face, which DFT holds as they are. r²SCAN+rVV10 in our DFT code (PAW, 480 eV, dipole correction) relaxed up to 6 Å on each side of the interface, and the same atoms of each slab alone, for up to three pairs of endings. The values are those of the pair with the highest work of separation less the cost of its two cuts, which is the potential's less what the bare slabs gain in DFT. Band edges are those of the unstrained bulk crystals in HSE06, plus any spin–orbit shift from r²SCAN in VASP, lined up by the atoms' potentials in each slab's middle, and followed to the interface along any field there.", "check_against_measurements": {"summary": "The valence offsets were compared with published measurements on 103 pairs, whatever face was measured, and the conduction offsets on 40, many of them derived from measured gaps. They were 0.91 and 0.93 eV off (root mean square). Half of the valence offsets were within 0.38 eV, but 19 missed by over 1 eV, and the worst by 3.9 eV. Sorted afterwards, those with a face that is said to be made neutral by a partly filled plane, or with a warning of a field, did no better than predicting no change, and those with a gap of over 6 eV were about 1.2 eV off. The work and the dipole are unchecked. About a fifth of the library was added after this comparison: most of its magnets, ordered alloys and semimetals, every crystal of over 24 atoms, and those with Pr, Nd or a noble gas.", "properties": {"valence offset": {"bar": "missed, with a mean error in a change of 0.92 eV, against a bar of 0.35 and 1.76 for predicting no change", "least_change_taken_as_resolved": "0.95 eV"}, "conduction offset": {"bar": "missed, with a mean error in a change of 0.70 eV, against a bar of 0.35 and 1.42 for predicting no change", "least_change_taken_as_resolved": "0.95 eV"}}}, "known_limit": "Our DFT code often warns that a k-mesh, which is shifted off Γ, lacks the crystal's symmetry. For 107 bulk crystals with that warning, the HSE06 gaps were within 0.1 eV of VASP's. Its effect on the slabs is untested.", "warnings": ["Nothing tests how far the two crystals would react in time, or whether this interface could be grown. Other faces, endings or oxygen contents can give very different values."], "substrate": {"formula": "MoS2", "space_group": "R3m", "lattice_lengths_A": [3.178, 3.178, 18.608], "face": "(0001)", "cells_in_the_ending": 1, "outer_planes_before_relaxing": "S, Mo at 1.6 Å", "on_the_relaxed_bare_face": "each element's outermost atom lies at a depth of 0.0 Å for S and 1.6 Å for Mo", "hse06_gap_eV": 1.41, "r2scan_rvv10_gap_without_spin_orbit_coupling_eV": 1.02, "spin_orbit_coupling_included": true, "bare_ionisation_energy_eV": 5.74, "bare_electron_affinity_eV": 4.32}, "film": {"formula": "SnS2", "space_group": "P-3m1", "lattice_lengths_A": [3.664, 3.664, 5.928], "face": "(0001)", "cells_in_the_ending": 1, "outer_planes_before_relaxing": "S, Sn at 1.5 Å, S at 2.9 Å", "on_the_relaxed_bare_face": "each element's outermost atom lies at a depth of 0.0 Å for S and 1.5 Å for Sn", "note": "The lattice lengths are the unstrained crystal's, and the bare levels the strained film's.", "hse06_gap_eV": 2.28, "r2scan_rvv10_gap_without_spin_orbit_coupling_eV": 1.69, "spin_orbit_coupling_included": true, "bare_ionisation_energy_eV": 7.31, "bare_electron_affinity_eV": 5.03}, "fit": "3 cells of SnS₂(0001) on 4 of MoS₂(0001), with [01-10] along [1-210], in 35.0 Å² and 84 atoms; the film is strained by +0.1% and +0.1% in the plane and +0.1% along its normal", "values": {"valence_offset_eV": -1.62, "conduction_offset_eV": -0.75, "work_of_separation_J_per_m2": 0.27, "shortest_distance_across_A": 3.45, "interface_dipole_eV": -0.05, "alignment": "staggered (type II), with the lower conduction edge in SnS₂ and the higher valence edge in MoS₂"}, "standard_errors": {}, "definitions": {"valence_offset_eV": "The film's valence edge less the substrate's.", "conduction_offset_eV": "The film's conduction edge less the substrate's.", "work_of_separation_J_per_m2": "The energy to part the interface into two relaxed slabs, with the film still strained.", "shortest_distance_across_A": "The shortest distance between an atom of the substrate and one of the film.", "interface_dipole_eV": "How far joining raises the film's levels against the substrate's, from where a common vacuum level puts them."}, "search": ["the learned potential PET-MAD, with D3's dispersion, relaxed 32 placings, and has a work of separation of 0.32 J/m² for this one", "MoS₂ ends, before relaxing and in one cell of its face, in S, Mo at 1.6 Å", "SnS₂ ends, before relaxing and in one cell of its face, in S, Sn at 1.5 Å, S at 2.9 Å"], "other_endings": [], "bonding": "shortest distance across 3.45 Å (S–S, the film's atom first); contacts within 1.17 times their covalent radii and 0.7 Å of both atoms' shortest: none", "structure": {"cell_A": [[6.355, 0.0, 0.0], [-3.178, 5.504, 0.0], [0.0, 0.0, 60.48]], "symbols": "S Mo S S Mo S S Mo S S Mo S S Mo S S Mo S S Mo S S Mo S S Mo S S Mo S S Mo S S Mo S S Mo S S Mo S S Mo S S Mo S S Sn S S Sn S S Sn S S Sn S S Sn S S Sn S S Sn S S Sn S S Sn S S Sn S S Sn S S Sn S", "substrate_atoms": 48, "positions_from_the_learned_potential_A": [[1.59, 0.93, 7.48], [1.59, 2.76, 9.03], [1.59, 0.93, 10.58], [-0.0, 0.0, 13.62], [-0.0, 1.83, 15.17], [0.0, 0.0, 16.73], [-0.0, 1.83, 19.82], [1.59, 0.92, 21.38], [0.0, 1.83, 22.93], [1.58, 0.9, 25.95], [1.59, 2.74, 27.51], [1.57, 0.9, 29.06], [-0.0, 3.68, 7.48], [3.18, 0.01, 9.03], [-0.0, 3.68, 10.58], [4.77, 2.75, 13.62], [-1.59, 4.59, 15.17], [-1.59, 2.75, 16.73], [-1.59, 4.59, 19.82], [-0.0, 3.67, 21.38], [-1.59, 4.59, 22.93], [-0.0, 3.66, 25.95], [-0.0, 5.49, 27.51], [0.0, 3.66, 29.06], [4.76, 0.93, 7.48], [-1.59, 2.76, 9.03], [4.76, 0.93, 10.58], [3.18, 0.0, 13.62], [3.18, 1.83, 15.17], [3.18, 0.0, 16.73], [3.18, 1.83, 19.82], [4.77, 0.92, 21.38], [3.18, 1.83, 22.93], [4.77, 0.9, 25.95], [4.77, 2.73, 27.51], [4.76, 0.9, 29.07], [3.18, 3.68, 7.48], [-0.0, 0.01, 9.03], [3.18, 3.68, 10.58], [1.59, 2.75, 13.62], [1.59, 4.59, 15.17], [1.59, 2.75, 16.73], [1.59, 4.59, 19.82], [3.18, 3.67, 21.38], [1.59, 4.59, 22.93], [3.18, 3.65, 25.95], [3.17, 5.48, 27.51], [3.18, 3.64, 29.06], [-1.63, 4.49, 53.0], [0.49, 4.49, 51.54], [-0.57, 2.66, 50.08], [-1.63, 4.49, 47.08], [0.49, 4.49, 45.62], [-0.57, 2.65, 44.16], [-1.63, 4.49, 41.15], [0.49, 4.49, 39.69], [-0.57, 2.65, 38.22], [-1.62, 4.49, 35.24], [0.5, 4.49, 33.79], [-0.56, 2.65, 32.32], [4.73, 0.82, 53.0], [0.49, 0.82, 51.54], [2.61, 4.49, 50.08], [4.73, 0.82, 47.08], [0.49, 0.82, 45.62], [2.61, 4.48, 44.16], [4.73, 0.82, 41.15], [0.49, 0.82, 39.69], [2.61, 4.48, 38.22], [4.74, 0.82, 35.25], [0.5, 0.82, 33.79], [2.61, 4.5, 32.32], [1.55, 2.66, 53.0], [3.67, 2.66, 51.54], [2.61, 0.82, 50.08], [1.55, 2.65, 47.08], [3.67, 2.65, 45.62], [2.61, 0.82, 44.16], [1.55, 2.65, 41.15], [3.67, 2.65, 39.69], [2.61, 0.82, 38.22], [1.56, 2.65, 35.24], [3.68, 2.66, 33.79], [2.63, 0.82, 32.32]], "relaxed_positions_A": [[1.59, 0.93, 7.48], [1.59, 2.76, 9.03], [1.59, 0.93, 10.58], [0.0, 0.0, 13.62], [0.0, 1.83, 15.17], [0.0, 0.0, 16.73], [0.0, 1.83, 19.82], [1.59, 0.92, 21.38], [0.0, 1.83, 22.93], [1.58, 0.9, 25.96], [1.59, 2.74, 27.51], [1.58, 0.9, 29.06], [-0.0, 3.68, 7.48], [3.18, 0.01, 9.03], [-0.0, 3.68, 10.58], [4.77, 2.75, 13.62], [-1.59, 4.59, 15.17], [-1.59, 2.75, 16.73], [-1.59, 4.59, 19.82], [0.0, 3.67, 21.38], [-1.59, 4.59, 22.93], [0.0, 3.66, 25.96], [-0.0, 5.5, 27.51], [0.0, 3.66, 29.06], [4.76, 0.93, 7.48], [-1.59, 2.76, 9.03], [4.76, 0.93, 10.58], [3.18, 0.0, 13.62], [3.18, 1.83, 15.17], [3.18, 0.0, 16.73], [3.18, 1.83, 19.82], [4.77, 0.92, 21.38], [3.18, 1.83, 22.93], [4.76, 0.9, 25.96], [4.77, 2.74, 27.51], [4.76, 0.9, 29.07], [3.18, 3.68, 7.48], [-0.0, 0.01, 9.03], [3.18, 3.68, 10.58], [1.59, 2.75, 13.62], [1.59, 4.59, 15.17], [1.59, 2.75, 16.73], [1.59, 4.59, 19.82], [3.18, 3.67, 21.38], [1.59, 4.59, 22.93], [3.18, 3.65, 25.96], [3.17, 5.49, 27.51], [3.18, 3.65, 29.06], [-1.63, 4.5, 53.06], [0.49, 4.5, 51.59], [-0.57, 2.66, 50.13], [-1.63, 4.49, 47.13], [0.49, 4.49, 45.67], [-0.56, 2.65, 44.21], [-1.63, 4.49, 41.2], [0.49, 4.49, 39.74], [-0.56, 2.65, 38.28], [-1.62, 4.49, 35.27], [0.5, 4.49, 33.82], [-0.56, 2.65, 32.35], [4.73, 0.83, 53.06], [0.49, 0.83, 51.59], [2.61, 4.49, 50.13], [4.73, 0.82, 47.13], [0.49, 0.82, 45.67], [2.61, 4.49, 44.21], [4.73, 0.82, 41.2], [0.49, 0.82, 39.74], [2.61, 4.49, 38.28], [4.74, 0.82, 35.28], [0.5, 0.82, 33.81], [2.61, 4.5, 32.35], [1.55, 2.66, 53.06], [3.67, 2.66, 51.59], [2.61, 0.83, 50.13], [1.55, 2.65, 47.13], [3.67, 2.65, 45.67], [2.61, 0.82, 44.21], [1.55, 2.65, 41.2], [3.67, 2.65, 39.74], [2.61, 0.82, 38.28], [1.56, 2.66, 35.27], [3.68, 2.65, 33.81], [2.62, 0.82, 32.35]], "largest_force_eV_per_A": 0.018}, "run_times": ["structure search with the learned potential PET-MAD and D3 (84 atoms): 189 s on 16 vCPUs (AMD EPYC).", "r²SCAN+rVV10 potentials and edges of a bulk crystal in our DFT code, 2 runs (3 atoms): 4 to 9 s each on 16 vCPUs (AMD EPYC).", "HSE06 band edges of a bulk crystal in our DFT code, 2 runs (3 atoms): 7 to 17 s each on 16 vCPUs (AMD EPYC, Intel Xeon).", "r²SCAN+rVV10 relaxation of a slab in our DFT code, 3 runs (36 to 84 atoms): 36 to 204 s each on 16 vCPUs (AMD EPYC, Intel Xeon).", "r²SCAN+rVV10 single point of a slab in our DFT code, 3 runs (36 to 84 atoms): 14 to 120 s each on 16 vCPUs (AMD EPYC, Intel Xeon)."]}